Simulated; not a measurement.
{"material": "amorphous Ge₂₁Si₁₅Se₆₄", "family": "chalcogenide glasses", "design": {"Ge": 21, "As": 0, "Sb": 0, "Si": 15, "Ga": 0, "chalcogens": {"Se": 100}}, "nominal_atomic_percent": {"Ge": 21, "Si": 15, "Se": 64.0}, "method": "One small cell of this glass, which a learned potential quenched from the melt. r²SCAN-D3 in the DFT code relaxed the atoms without spin, in a cell whose volume the potential had set, and HSE06 was run on the result. A gap lies between a cell's highest filled and lowest empty levels at Γ. The gap without tail states leaves about four orbitals per hundred atoms out of each band. The formation energy is from the elements' crystals, with no correction. The quench is many orders of magnitude faster than any real melt's, and the glass has no hydrogen or pores, so a deposited film may be denser or lighter. This composition may crystallise or unmix when it is really melted. In tests r²SCAN-D3 lowered the potential's resting cells by 20 to 75 meV/atom, so the potential's structures are approximate.", "check_against_measurements": "None of these values has been checked against measurements.", "atoms_in_the_cell": {"Ge": 17, "Se": 51, "Si": 12}, "shows_crystalline_order": false, "formation_energy_ev_per_atom": -0.279, "r2scan_gap_ev": 1.386, "r2scan_gap_without_tail_states_ev": 1.922, "hse06_gap_ev": 1.905, "hse06_gap_without_tail_states_ev": 2.468, "relaxation": {"converged": true, "steps": 20, "energy_change_ev": -1.085, "largest_force_left_ev_per_angstrom": 0.051}, "structure_from_the_learned_potential": {"cubic_cell_side_angstrom": 13.633, "positions_angstrom": {"Ge": [[6.047, 11.849, 13.458], [5.326, 5.715, 11.904], [5.115, 1.52, 7.353], [10.37, 8.953, 11.11], [4.401, 10.423, 4.905], [3.948, 12.189, 11.859], [5.931, 8.222, 2.674], [0.755, 12.308, 10.171], [9.535, 4.825, 4.531], [11.382, 5.788, 10.83], [11.248, 11.292, 9.244], [8.175, 4.321, 10.371], [7.558, 6.616, 12.929], [10.404, 8.315, 4.89], [3.083, 8.892, 10.553], [1.643, 6.995, 13.486], [12.841, 6.029, 4.142]], "Se": [[3.605, 11.684, 6.736], [8.028, 9.457, 11.076], [8.131, 3.202, 3.341], [8.467, 4.365, 12.708], [9.996, 10.454, 5.855], [9.034, 2.24, 9.545], [10.656, 3.85, 6.443], [13.285, 0.456, 11.551], [9.112, 12.26, 8.909], [11.082, 11.243, 11.75], [5.88, 13.136, 1.864], [13.31, 6.072, 9.474], [6.854, 3.65, 6.811], [7.809, 13.147, 12.348], [12.177, 7.233, 6.054], [8.476, 6.915, 5.112], [3.224, 3.089, 7.208], [2.986, 0.314, 13.292], [9.33, 12.604, 2.68], [7.214, 9.863, 1.062], [2.534, 10.245, 12.393], [0.152, 11.525, 0.759], [0.913, 7.32, 3.082], [13.586, 1.253, 1.532], [13.404, 2.477, 8.314], [3.889, 4.748, 3.398], [11.944, 3.635, 11.638], [11.015, 5.426, 2.758], [4.004, 7.597, 0.98], [2.064, 3.384, 10.832], [5.869, 4.586, 9.865], [3.025, 6.591, 11.247], [11.056, 9.173, 2.735], [2.672, 0.055, 9.174], [1.308, 4.634, 0.643], [9.464, 6.089, 9.444], [0.464, 4.043, 4.373], [4.08, 8.282, 5.897], [12.503, 12.496, 4.386], [11.271, 7.376, 12.594], [6.77, 10.792, 4.744], [6.993, 6.083, 1.764], [1.61, 9.106, 8.692], [8.743, 0.732, 6.143], [12.9, 12.491, 8.177], [2.329, 12.898, 3.532], [11.296, 8.957, 8.918], [5.086, 9.45, 9.441], [4.638, 3.973, 13.435], [5.25, 1.09, 4.864], [3.083, 10.716, 2.951]], "Si": [[7.236, 2.097, 5.103], [10.709, 11.155, 3.795], [7.285, 11.549, 2.649], [0.736, 13.557, 13.455], [8.893, 2.673, 7.319], [13.601, 3.897, 10.086], [4.765, 5.509, 1.443], [3.605, 9.613, 7.694], [8.824, 11.596, 11.074], [1.97, 2.191, 8.88], [1.702, 5.175, 2.816], [0.229, 12.875, 2.579]]}}, "structure_relaxed_by_dft": {"cubic_cell_side_angstrom": 13.633, "positions_angstrom": {"Ge": [[5.801, 11.683, 13.548], [5.598, 5.818, 11.895], [4.999, 0.656, 7.174], [10.235, 8.961, 11.135], [4.434, 10.581, 4.77], [3.679, 12.378, 11.559], [6.009, 8.419, 2.625], [0.077, 12.119, 10.332], [9.638, 4.837, 4.581], [11.52, 5.799, 10.891], [10.76, 11.308, 9.025], [8.295, 4.182, 10.537], [7.946, 6.55, 12.959], [10.409, 8.274, 4.915], [3.204, 8.933, 10.473], [1.699, 7.139, 13.604], [12.993, 6.169, 4.053]], "Se": [[3.364, 11.849, 6.488], [7.887, 9.278, 11.383], [8.218, 3.306, 3.414], [8.549, 4.133, 12.86], [9.973, 10.405, 5.871], [9.264, 2.224, 9.583], [10.775, 3.985, 6.502], [12.935, 0.458, 11.722], [8.517, 12.041, 8.834], [10.755, 11.301, 11.579], [5.984, 13.27, 1.821], [13.449, 6.005, 9.524], [7.063, 3.775, 6.882], [7.526, 13.037, 12.332], [12.33, 7.357, 5.969], [8.512, 6.896, 5.201], [3.088, 2.168, 7.085], [2.757, 0.229, 13.252], [9.469, 12.686, 2.804], [7.424, 9.974, 1.243], [2.421, 10.306, 12.191], [0.023, 11.407, 0.753], [1.02, 7.52, 2.939], [13.473, 1.144, 1.721], [13.361, 2.396, 8.38], [4.093, 5.062, 3.372], [12.075, 3.699, 11.799], [11.136, 5.383, 2.787], [4.174, 7.758, 0.767], [2.155, 3.154, 10.74], [6.029, 4.509, 9.914], [3.271, 6.626, 11.189], [10.877, 9.11, 2.729], [2.165, 13.136, 9.351], [1.383, 4.766, 0.683], [9.484, 6.073, 9.66], [0.788, 4.337, 4.506], [4.24, 8.466, 5.837], [12.772, 12.032, 4.464], [11.419, 7.522, 12.574], [6.79, 11.002, 4.814], [7.141, 6.295, 1.753], [1.712, 9.073, 8.589], [8.839, 0.806, 6.212], [12.348, 12.75, 8.28], [2.465, 12.967, 3.156], [11.017, 8.936, 8.895], [5.127, 9.725, 9.3], [4.756, 4.114, 13.403], [5.354, 1.258, 4.75], [3.18, 10.754, 2.77]], "Si": [[7.314, 2.206, 5.22], [10.771, 11.12, 3.832], [7.358, 11.758, 2.725], [0.516, 13.534, 13.513], [9.043, 2.751, 7.385], [0.059, 3.804, 10.146], [4.934, 5.671, 1.348], [3.614, 9.789, 7.582], [8.432, 11.501, 11.046], [1.852, 1.752, 8.938], [1.896, 5.368, 2.793], [0.245, 12.709, 2.595]]}}, "run_times": ["a learned potential's quench at 0.5 K/ps in LAMMPS, 4 melts to a run, 4 runs (400 atoms): 4,343 to 5,666 s each on 4 vCPUs (AMD EPYC, Intel Xeon).", "a learned potential's quench of 6 small cells in LAMMPS (80 atoms): 234 s on 4 vCPUs (AMD EPYC).", "r²SCAN-D3 relaxation, 6 runs (80 to 81 atoms): 121 to 885 s each on 16 vCPUs (AMD EPYC, Intel Xeon).", "r²SCAN-D3 single point, 6 runs (80 to 81 atoms): 10 to 23 s each on 16 vCPUs (AMD EPYC).", "HSE06 single point, 6 runs (80 to 81 atoms): 28 to 57 s each on 16 vCPUs (AMD EPYC, Intel Xeon)."]}